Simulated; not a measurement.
{"reaction": "NbCl5 + In(CH3)3 → Nb(CH3)Cl4 + In(CH3)2Cl", "what": "Exchange of ligands in the gas: Cl on Nb changes places with CH3 on the In of In(CH3)3.", "about": "One reaction of two uncharged molecules in the gas. The first is a precursor for atomic layer or chemical vapour deposition, a fragment of one or the product of its earlier exchanges, and the other a co-reactant, etchant, by-product or radical that it may meet. Such reactions run where doses overlap, and are only analogues of those on a surface. The reaction was listed by rule, so the same pair may react faster in another way, and its molecules may never have been made. Each is taken as a monomer, though some, such as BH3 and many of Al's, dimerise. Formulas show which atoms are joined, and no multiple bonds.", "method": {"program": "PySCF 2.15.1, in Gaussian basis sets with density fitting. Elements beyond Kr have scalar-relativistic core potentials, and lighter ones no relativity.", "search": "The learned potential OrbMol-v2 searched each molecule's shapes, conformers and spins. It sought the path from random guesses with the bonds half made, and by drawing the free molecules together, and followed each saddle down on both sides. Isomers of one complex are taken to interconvert freely.", "structures": "The lowest few forms of each molecule and the lowest path's saddles were relaxed in ωB97X-D3(BJ), in def2-TZVP with def2-SVP on C and H. So were that path's intermediates, and the reactants' complex and the deepest one where the potential binds them by over 34 kJ/mol, in one whole spin. That functional also gave the harmonic vibrations (by finite differences), the dipoles, the Mayer bond orders and the Hirshfeld charges, whose free atoms are spherical, spin-restricted Hartree–Fock ones.", "energies": "Single points on those structures in def2-TZVPD, with no counterpoise correction. ωB97M-V is the main method, and each molecule has the spin that is lowest in it. Open shells are unrestricted, and so is a singlet saddle, pair's complex or molecule with a partly filled d shell, where ωB97X-D3(BJ) finds that lower. Those states were tested for stability only in that functional, from which the others start. The d⁰ molecules of Cr, Ru and Os were tested too, unless a doubt says otherwise, but are taken as open shells only where all four functionals prefer that by 8 kJ/mol or more, since exact exchange favours it. Other singlet molecules are restricted and untested. r²SCAN has no exact exchange, and usually puts barriers too low. Spin–orbit coupling is left out, but for the levels of free O, OH and halogen atoms, which are from separate first-order PBE0 runs in our DFT code.", "CCSD(T)": "On restricted Hartree–Fock orbitals with a frozen core, in def2-TZVPP, plus MP2's change on going to def2-QZVPP. It isn't extrapolated to a complete basis. Transition metals' outer s and p shells, and the d shells of Ga to Br and In to I, are correlated in these valence bases with no counterpoise correction, which overbinds their saddles and complexes (by up to 26 kJ/mol, or 39%, in a few tests in MP2).", "thermal_terms": "Ideal gases at 1 bar, of rigid rotors with unscaled harmonic vibrations, each in one conformer. The entropy of modes under about 100 cm⁻¹ is damped by Grimme's formula. All the methods share these terms.", "rates": "Transition-state theory from the free reactants over each saddle, with Eckart's tunnelling. That is in series with their meeting, as hard spheres 5 Å across, and with the products' parting, by detailed balance with such a meeting (or for a single product, with its falling apart at kT/h). They're forward rates, in the limit of high pressure, with any complex in a steady state. An error of 10 kJ/mol changes one eightfold at 300 °C. The shared entropies' error can be tenfold too, and isn't in the spread."}, "known_errors": ["Against measurements on small molecules, ωB97M-V missed three of our five marks. Its reaction enthalpies are off by 7 kJ/mol on average (8%) in 27 cases with no transition metal, which passed, and by 20 (24%) in 14 with one, which missed. Its 16 rates of abstraction are off threefold on average, which passed. Its 12 other rates are off twentyfold, and their changes between like cases by 106%, which missed. The worst are its only two of transition metals: Ti(NMe2)4 with NH3 is ten million times too slow, for no known reason, and Fe(CO)4 with H2, which changes spin, 20,000 times too fast. Its 20 activation energies are off by 7 kJ/mol (42%), which missed. In that order CCSD(T), which lacks that Ti case, is off by 6%, 16%, elevenfold, eightfold and 21%. Four more cases have no calculated rate. Nearly all the rates are of silanes and germanes, and none is of Mo, W, Ru, Rh or Ir, nor of an exchange between centres, a silylation, an addition to an oxo or a transfer of O.", "In 47 random cases with a rate, most of them small, a separate search from other random starts gave one over ten times higher in 1 (2%), by 300,000 times, and over ten times lower in 2.", "DFT refines only the potential's lowest saddle for a stage, unless that fails. "], "molecules": {"NbCl5": {"spin": "singlet", "reacting_bonds": ["Nb–Cl 2.30 Å, order 1.13"], "charges_e": ["Nb +0.74"], "dipole_D": 0.02, "symmetry_number": 6}, "In(CH3)3": {"spin": "singlet", "reacting_bonds": ["In–C 2.15 Å, order 1.03"], "charges_e": ["In +0.60"], "dipole_D": 0.01, "symmetry_number": 6}, "Nb(CH3)Cl4": {"spin": "singlet", "reacting_bonds": ["Nb–C 2.14 Å, order 1.13"], "charges_e": ["Nb +0.75"], "dipole_D": 1.37, "symmetry_number": 2}, "In(CH3)2Cl": {"spin": "singlet", "reacting_bonds": ["In–Cl 2.36 Å, order 0.92"], "charges_e": ["In +0.62"], "dipole_D": 3.84, "symmetry_number": 2}}, "reaction_enthalpy_at_298_K_kJ_mol": {"ωB97M-V": -48.7, "PW6B95-D3(BJ)": -43.2, "PBE0-D3(BJ)": -43.1, "r²SCAN-D4": -40.0, "CCSD(T)": -42.4, "range": "8.7 kJ/mol, 20% of their mean size", "signs": "agree"}, "of_which_zero_point_kJ_mol": 3.2, "reaction_entropy_at_298_K_J_mol_K": 5.0, "ωB97M-V_reaction_free_energy_at_1_bar_kJ_mol": {"100 °C": -50.7, "200 °C": -51.3, "300 °C": -52.0, "400 °C": -52.6}, "paths": [{"whole_spin": "singlet", "tries": 64, "path": "The lowest found. A lower one may exist.", "stages": [{"no_barrier": "On the potential the free reactants can fall together into the products' complex with no barrier. ωB97X-D3(BJ) single points at 23 places on that approach, from +3 to -104 kJ/mol over those molecules in their lowest spins, show none over 4 kJ/mol, though one between two of them wouldn't show, and that functional and basis tend to bind more than ωB97M-V does."}], "lowest_complexes_found": [{"what": "the products' complex", "enthalpy_over_the_free_reactants_at_298_K_kJ_mol": {"ωB97M-V": -124.1, "PW6B95-D3(BJ)": -117.8, "PBE0-D3(BJ)": -111.1, "r²SCAN-D4": -106.2, "range": "17.9 kJ/mol, 16% of their mean size", "signs": "agree"}, "entropy_at_298_K_J_mol_K": -185.2, "parting": ["Nb–Cl 2.55 Å, order 0.68", "In–C 3.85 Å, order 0.00"], "forming": ["Nb–C 2.15 Å, order 1.13", "In–Cl 2.57 Å, order 0.41"], "other_bonds_between_the_two": ["Cl–In 2.57 Å, order 0.41"], "charge_on_the_first_reactants_atoms_e": -0.11}]}], "rates": {"no_saddle": "The methods enter only by the reaction's free energy, so their agreement says nothing of the rate's error.", "°C": [100, 200, 300, 400], "log10_rate_constant_cm3_per_molecule_and_s": {"hard spheres": [-9.7, -9.6, -9.6, -9.5]}, "ωB97M-V_log10_chance_per_collision": [0.0, 0.0, 0.0, 0.0], "ωB97M-V_limited_at_300_°C_by": "the reactants' meeting, so this is only a ceiling, and the need to line up can make the real rate far lower"}, "run_times": ["search over shapes, conformers and spins, with the learned potential OrbMol-v2, 4 runs (6 to 13 atoms): 17 to 27 s each on 4 vCPUs (AMD EPYC).", "ωB97X-D3(BJ) relaxations and vibrations, and single points in four functionals, in PySCF, 2 runs (6 to 9 atoms): 462 to 825 s each on 8 vCPUs (AMD EPYC).", "ωB97X-D3(BJ) relaxations and vibrations, and single points in four functionals, in PySCF, 2 runs (10 to 13 atoms): 224 to 356 s each on 4 vCPUs (AMD EPYC).", "search for a reaction's path, with the learned potential OrbMol-v2 (19 atoms): 742 s on 16 vCPUs (AMD EPYC).", "ωB97X-D3(BJ) single points along a path, in PySCF (19 atoms): 870 s on 16 vCPUs (AMD EPYC).", "ωB97X-D3(BJ) relaxation of a complex, its vibrations, and single points in four functionals, in PySCF (19 atoms): 4,990 s on 16 vCPUs (AMD EPYC).", "CCSD(T) in a triple-zeta basis, and MP2 in that and a quadruple-zeta one, in PySCF, 2 runs (6 to 9 atoms): 583 to 962 s each on 16 vCPUs (AMD EPYC).", "CCSD(T) in a triple-zeta basis, and MP2 in that and a quadruple-zeta one, in PySCF, 2 runs (10 to 13 atoms): 387 to 517 s each on 8 vCPUs (AMD EPYC)."]}